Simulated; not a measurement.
{"property": "nucleation of a metal on a surface: a small cluster, flat against heaped", "metal": "Ru", "atoms": 5, "substrate": "monolayer 1T-HfS₂", "series": ["Ru clusters on monolayer 1T-HfS₂, by the number of atoms", "Clusters of 5 atoms on monolayer 1T-HfS₂, by the metal", "Clusters of 5 Ru atoms, by the substrate"], "slab": "It's one free-standing layer. Its cell has 48 atoms.", "method": "Plane-wave PAW DFT, with a dipole correction, a 2×2 k-mesh and 0.03 eV of Gaussian smearing, from which the energies are extrapolated to none. r²SCAN+rVV10 (cutoff 450 eV) chose the structures. PBEsol (420 eV) and rev-vdW-DF2 (420 eV) relaxed those again wherever they give a value, with no wider search. Each of these has its own lattice constant. In the DFT code each final energy had a search for lower electronic states with collinear spins, which doesn't try every magnetic order. There is no spin–orbit, zero-point or thermal term, and no vibrations were calculated. The free atom is in each method's lowest state, which needn't be the real atom's.", "search": "The learned potentials PET-MAD-S v1.6.0 and PET-OMat-S v1.0.0 (with D3) and a third one relaxed 510 random, grown and altered starts, and any that split or came within 4.3 Å of its periodic image was dropped. r²SCAN+rVV10 at 450 eV on a 1×1 k-mesh shifted off Γ began to relax 25 of their low structures, and went on with 3, of which 3 had the full settings. A potential also chose some of the relaxations' steps, but every structure here ends on DFT's own forces (at most 0.06 eV/Å, or 0.08 in the other relaxed methods).", "definitions": "A cluster is heaped if an atom sits on top of others, or stands over 1.2 Å above one and clearly further from the slab, so an upright one counts. Any other is called flat, and can be tilted, puckered or even three-dimensional. Either may be a saddle. One under which a bond of the slab has parted counts apart, as reacted. Reactions, alloying and defects weren't searched for. But for their difference, the energies are of the lower of flat and heaped, and a positive binding is a gain.", "known_errors": "This method missed our own marks against measurements. In r²SCAN+rVV10, dimers' binding on metals had a median error of 47% (0.09 eV; always guessing the measured median gives 34%), too strong in 6 of 14, with the right sign in 10 of 11 changes over 0.1 eV. Lone atoms' binding, nearly all on metals, had a median error of 26% (0.53 eV; always guessing the measured median gives 15%), too strong in 21 of 26, with the right sign in 48 of 62 changes over 0.1 eV. Whether the flat cluster of six is the lower gave the observed wetting in 50 of 59 pairs, and wrongly said 'wets' in 9 and 'does not wet' in 0, while guessing that metals alone are wetted gets 50. No nitride, silica or passivated face was among these. A search of twice the effort from another seed, on 25 random pairs of this sort, ended over 0.1 eV lower for 8 of 129 structures and as much higher for 1 (by at most 1.2 eV, or 11% of that one's binding against free atoms). It found 6 forms that the first hadn't, and missed 3. With a denser mesh (and a metal one layer thicker) or a wider sheet, the binding per atom of 12 clusters of four against free atoms moved by at most 0.09 eV (2%). Heaped less flat moved by at most 0.11 eV (10% of its mean size), but for one case whose new search missed the lowest heap, by 2.0 eV.", "doubts": ["Some of these results are doubtful; see the notes after them."], "energies_eV": {"heaped less flat, for the whole cluster (positive if flat is lower)": {"r²SCAN+rVV10": 1.4, "PBEsol": 2.06, "rev-vdW-DF2": 1.63}, "binding per atom, against lone adatoms": {"r²SCAN+rVV10": 0.08, "PBEsol": 0.34, "rev-vdW-DF2": 0.34}, "binding of the last atom, against a lone adatom": {"r²SCAN+rVV10": -0.2, "PBEsol": 0.51, "rev-vdW-DF2": 0.35}, "energy per atom over the bulk metal": {"r²SCAN+rVV10": 2.05, "PBEsol": 1.74, "rev-vdW-DF2": 1.91}, "binding per atom, against free atoms": {"r²SCAN+rVV10": 4.62, "PBEsol": 6.03, "rev-vdW-DF2": 5.25}}, "agreement_on_the_sign": {"heaped less flat, for the whole cluster (positive if flat is lower)": "all 3 methods agree", "binding per atom, against lone adatoms": "all 3 methods agree"}, "reacted_over_the_lowest_intact_in_r²SCAN+rVV10_eV": -1.64, "structures_in_r²SCAN+rVV10": {"surface_cell_ang": [[14.53, 0.0], [7.27, 12.59]], "flat": {"shape": "planar", "raised_atoms": 0, "distances_between_neighbours_ang": [2.7, 2.7, 2.71, 2.71, 2.78], "each_atom's_nearest_in_the_slab_ang": ["S 2.20, S 2.22", "S 2.20, S 2.22", "S 2.15, S 2.28, S 2.33", "S 2.15, S 2.28, S 2.33", "S 2.22, S 2.22, S 2.48, Hf 2.50"], "heights_over_the_clean_slab's_highest_atom_but_H_ang": [0.8, 0.8, 0.56, 0.56, 0.71], "largest_move_of_a_slab_atom_but_H_ang": 0.46, "bader_charge_e": 0.35, "atoms'_Hirshfeld_moments_muB": [0.0, 0.0, 0.0, 0.0, 0.0], "moment_of_the_cell_muB": 0.0, "highest_filled_and_lowest_empty_level_on_the_mesh_from_the_vacuum_eV": [-5.06, -4.6], "binding_within_the_cluster_lifted_off_and_frozen_eV": 9.13, "binding_of_that_frozen_cluster_to_the_slab_eV": 13.95, "distance_to_its_periodic_image_ang": 9.4, "atoms_from_its_middle_ang": ["Ru -1.39 -0.61 0.11", "Ru 1.39 -0.60 0.11", "Ru 1.68 2.07 -0.13", "Ru -1.68 2.07 -0.13", "Ru 0.00 -2.93 0.03"], "nearest_slab_atoms_ang": ["S 0.00 0.87 -0.73", "S -2.11 -2.59 -0.57", "S 2.11 -2.58 -0.59", "S -1.75 4.30 -0.63", "S 1.75 4.30 -0.63", "S -3.54 0.71 -0.43", "S 3.54 0.71 -0.42", "S 0.00 -5.32 -0.65", "Hf 0.00 -3.36 -2.43", "Hf -1.84 -0.01 -2.36", "Hf 1.85 -0.01 -2.36", "Hf 3.53 3.02 -1.99", "Hf -3.53 3.02 -1.99", "Hf 0.00 3.08 -2.18"]}, "heaped": {"shape": "three-dimensional", "raised_atoms": 1, "distances_between_neighbours_ang": [2.44, 2.44, 2.71, 2.71, 2.74, 2.76, 2.76, 2.92], "each_atom's_nearest_in_the_slab_ang": ["S 2.13, S 2.35, S 2.35", "S 2.16, S 2.30", "S 2.16, S 2.31", "S 2.79", "S 2.20, S 2.34, S 2.34"], "heights_over_the_clean_slab's_highest_atom_but_H_ang": [0.86, 1.14, 1.14, 2.76, 0.69], "largest_move_of_a_slab_atom_but_H_ang": 0.29, "bader_charge_e": 0.52, "atoms'_Hirshfeld_moments_muB": [0.0, 0.2, 0.2, 1.8, 0.0], "moment_of_the_cell_muB": 2.0, "work_function_eV": 4.42, "binding_within_the_cluster_lifted_off_and_frozen_eV": 12.59, "binding_of_that_frozen_cluster_to_the_slab_eV": 9.09, "distance_to_its_periodic_image_ang": 10.9, "atoms_from_its_middle_ang": ["Ru -1.80 -1.03 -0.46", "Ru 0.90 -1.58 -0.18", "Ru -0.91 1.57 -0.18", "Ru 0.13 0.07 1.44", "Ru 1.69 0.97 -0.63"], "nearest_slab_atoms_ang": ["S -0.12 -0.07 -1.33", "S 1.91 -3.32 -1.29", "S -1.93 3.31 -1.29", "S 3.72 -0.04 -1.19", "S 1.83 3.24 -1.19", "S -3.76 -0.05 -1.30", "S -1.93 -3.22 -1.30", "Hf -1.97 -1.13 -3.02", "Hf 0.04 2.12 -2.74", "Hf 1.86 -1.02 -2.74", "Hf 3.57 2.06 -2.66"]}, "reacted": {"shape": "planar", "distances_between_neighbours_ang": [2.5, 2.54, 2.6, 2.6, 2.62, 2.66], "each_atom's_nearest_in_the_slab_ang": ["S 2.26, S 2.41, S 2.52", "S 2.31, S 2.34, Hf 2.60", "S 2.26, S 2.38, Hf 2.54, S 2.55", "S 2.28, S 2.41, S 2.47", "S 2.28, S 2.40, S 2.45, Hf 2.51"], "heights_over_the_clean_slab's_highest_atom_but_H_ang": [0.0, 0.04, 0.13, 0.6, 0.76], "slab_bonds_parted": {"Hf–S": 5}, "largest_move_of_a_slab_atom_but_H_ang": 1.42, "bader_charge_e": -0.18, "atoms'_Hirshfeld_moments_muB": [0.1, 0.2, 0.2, 0.7, 0.7], "moment_of_the_cell_muB": 2.0, "highest_filled_and_lowest_empty_level_on_the_mesh_from_the_vacuum_eV": [-5.49, -4.92], "distance_to_its_periodic_image_ang": 9.5, "atoms_from_its_middle_ang": ["Ru 2.57 -0.09 -0.31", "Ru -0.08 0.12 -0.26", "Ru -1.29 -2.18 -0.17", "Ru 1.31 2.13 0.29", "Ru -2.51 0.02 0.45"], "nearest_slab_atoms_ang": ["S 3.57 1.84 0.32", "S -3.31 -2.08 0.82", "S -1.06 1.98 0.69", "S 1.03 -1.90 -0.67", "S -4.35 1.35 -0.32", "S 1.19 4.57 -0.01", "Hf -2.38 0.22 -2.04", "S 4.53 -1.67 -0.40", "Hf -0.78 -2.90 -2.56", "S -0.74 -4.63 -0.59", "Hf 1.20 0.31 -2.52", "Hf 4.72 0.37 -1.93", "Hf 2.91 3.41 -1.58", "Hf -0.59 3.34 -1.41", "Hf -4.24 -2.78 -1.39", "Hf 2.97 -2.77 -2.11"]}}, "lone_adatom": {"binding_against_the_free_atom_eV": {"r²SCAN+rVV10": 4.53, "PBEsol": 5.7, "rev-vdW-DF2": 4.91}, "in_r²SCAN+rVV10": {"each_atom's_nearest_in_the_slab_ang": ["S 2.32, S 2.32, S 2.32"], "heights_over_the_clean_slab's_highest_atom_but_H_ang": [0.68], "largest_move_of_a_slab_atom_but_H_ang": 0.17, "bader_charge_e": 0.23, "atoms'_Hirshfeld_moments_muB": [1.6], "moment_of_the_cell_muB": 2.0, "highest_filled_and_lowest_empty_level_on_the_mesh_from_the_vacuum_eV": [-6.06, -4.83]}}, "free_atom's_unpaired_electrons": {"r²SCAN+rVV10": 4.0, "PBEsol": 4.0, "rev-vdW-DF2": 4.0, "HSE06+D3(BJ)": 4.0}, "bulk_metal_cohesive_energy_eV": {"r²SCAN+rVV10": 6.67, "PBEsol": 7.77, "rev-vdW-DF2": 7.16}, "clean_slab_in_r²SCAN+rVV10": {"band_edges_from_the_vacuum_on_a_3x3_mesh_through_Gamma_eV": [-6.71, -5.08]}, "other_runs": "Those of the lone adatom, the clean slab and the other references are in this pair's record of two atoms, and each smaller cluster's in its own.", "notes_on_the_results": {"doubts": ["With 2 Ru, a flat structure that was about 1.0 eV lower on the rough settings didn't keep that form as it was relaxed further. So the flat one that is left lies high, and the energies that would rest on it are left out.", "With 5 Ru a learned potential gave a lower structure that came too near its periodic image, such as an endless chain, so a larger cell may hold a lower and longer shape.", "With 2, 3, 4 and 5 Ru a reacted structure lies lower in r²SCAN+rVV10, so the intact ones that the energies use are only metastable."]}, "run_times": ["relaxations with a learned potential, and not DFT, 5 runs (53 atoms): 1 to 11 s each on one shared H100.", "search for a cluster's structures on the learned potential PET-MAD-S v1.6.0 (53 atoms): 342 s on 8 vCPUs (AMD EPYC).", "search for a cluster's structures on the learned potential PET-OMat-S v1.0.0 (53 atoms): 412 s on 8 vCPUs (AMD EPYC).", "r²SCAN+rVV10 points of a first look at a cluster, in the DFT code, 11 runs (53 atoms): 370 to 720 s each on 8 vCPUs (AMD EPYC, AMD EPYC 9755, Intel Xeon).", "r²SCAN+rVV10 points of a first look at a cluster (first steps chosen on PET-OMat-S v1.0.0, corrected to them), in the DFT code, 6 runs (53 atoms): 267 to 640 s each on 8 vCPUs (AMD EPYC, Intel Xeon).", "r²SCAN+rVV10 points of a first look at a cluster (first steps chosen on PET-MAD-S v1.6.0, corrected to them), in the DFT code, 8 runs (53 atoms): 261 to 858 s each on 8 vCPUs (AMD EPYC, AMD EPYC 9755, Intel Xeon).", "r²SCAN+rVV10 points that relax a cluster (first steps chosen on PET-OMat-S v1.0.0, corrected to them), in the DFT code (53 atoms): 198 s on 8 vCPUs (AMD EPYC 9755).", "r²SCAN+rVV10 points that relax a cluster (first steps chosen on PET-MAD-S v1.6.0, corrected to them), in the DFT code (53 atoms): 283 s on 8 vCPUs (Intel Xeon).", "r²SCAN+rVV10 points that relax a cluster, in the DFT code (53 atoms): 85 s on 8 vCPUs (AMD EPYC).", "r²SCAN+rVV10 points that relax a cluster, with the search for lower states (first steps chosen on PET-OMat-S v1.0.0, corrected to them), in the DFT code (53 atoms): 305 s on 16 vCPUs (AMD EPYC).", "r²SCAN+rVV10 points that relax a cluster, with the search for lower states (first steps chosen on PET-MAD-S v1.6.0, corrected to them), in the DFT code (53 atoms): 310 s on 16 vCPUs (AMD EPYC).", "r²SCAN+rVV10 points that relax a cluster, with the search for lower states, in the DFT code (53 atoms): 595 s on 16 vCPUs (Intel Xeon).", "PBEsol points that relax a cluster, with the search for lower states (first steps chosen on PET-OMat-S v1.0.0, corrected to them), in the DFT code (53 atoms): 387 s on 16 vCPUs (AMD EPYC 9755).", "rev-vdW-DF2 points that relax a cluster, with the search for lower states (first steps chosen on PET-OMat-S v1.0.0, corrected to them), in the DFT code (53 atoms): 183 s on 16 vCPUs (AMD EPYC).", "r²SCAN+rVV10 single points of a cluster lifted off its slab, with the search for lower states, in the DFT code, 2 runs (5 atoms): 591 to 877 s each on 8 vCPUs (AMD EPYC 9755).", "PBEsol points that relax a cluster, with the search for lower states (first steps chosen on PET-MAD-S v1.6.0, corrected to them), in the DFT code (53 atoms): 358 s on 16 vCPUs (AMD EPYC).", "rev-vdW-DF2 points that relax a cluster, with the search for lower states (first steps chosen on PET-MAD-S v1.6.0, corrected to them), in the DFT code (53 atoms): 277 s on 16 vCPUs (Intel Xeon)."]}